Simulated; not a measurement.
{"formula": "Mg6PdO8", "space_group": "Fm-3m", "property": "a calculation that gave no result", "of": {"calculation": "a search for hops in a learned potential", "settings": {"ion": "O", "by": "interstitial"}}, "method": {"name": "a search for hops in a learned potential, for the crystal as relaxed in r²SCAN", "program": "UPET 0.3.1, and the DFT code"}, "notes": ["The remaining notes are on the crystal's structure and ground state.", "In our tests on compounds of Rh, Ir, Pd, Pt or Au with oxygen or a halogen, the gap in r²SCAN was typically 30 to 50% narrower than HSE06's, which may itself be too wide."], "structure": {"cell": {"a": 8.429}, "sites": [["Mg", "24d", 0, 0.25, 0.25], ["Pd", "4a", 0, 0, 0], ["O", "8c", 0.25, 0.25, 0.25], ["O", "24e", 0.2377, 0, 0]], "relaxed_in": "r²SCAN", "starting_structure": "a guess, made by putting other elements into another crystal's structure, and relaxing or resizing it with learned potentials"}, "ground_state": {"method": "r²SCAN", "program": "dft", "energy_above_hull_meV_per_atom": 0, "magnetic_order": "none"}, "notes_on_the_results": {"notes": ["No barrier is given for interstitial O, since the search in the learned potential failed to reach the saddle of a hop that may decide the barrier, and a second search, in PET-OMat, gave no sound path either. So DFT had no sound path to calculate. The search ran in the learned potential PET-MAD, in a supercell of 60 atoms that repeats every 8.4 Å, with the crystal's lattice held. The interstitial and its saddles were then relaxed again in a cell of 240 atoms (14.6 Å), whose energies are given. The potential has no notion of charge. The interstitial can rest in several forms. Form A is at (0.04, 0.17, 0.46), with 2 Mg at 1.98 Å and 1 O at 1.40 Å. Form B, which is 0.14 eV higher, is at (0.30, 0.30, 0.30), with 3 Mg at 1.91 Å and 1 O at 1.41 Å. Energies are counted from the interstitial's lowest form. The interstitial's lowest hops are one from form B to form B, in which 2 atoms move together, by 0.76 and 0.76 Å, with its saddle at 0.47 eV; one from form A to form B, in which 2 atoms move together, by 3.06 and 2.36 Å, at 0.99 eV; one from form A to form B, in which 2 atoms move, but not in step, by 3.06 and 2.36 Å, at 1.52 eV; one from form B to form B, in which 2 atoms move, but not in step, by 3.06 and 2.42 Å, at 1.53 eV; another from form A to form B, in which 2 atoms move, but not in step, by 3.06 and 2.36 Å, at 1.53 eV. Of 40 candidate hops, 21 were followed to a saddle. The search dropped 12 of the 40 beforehand, for lying over about 5 eV halfway or for sliding to another resting place. As the potential relaxes them, without DFT, the hops that it followed to a saddle cross the crystal in all three directions at 1.53 eV, which is at best an upper limit. That figure doesn't count as a value. Halfway along, and roughly relaxed by the potential in the smaller cell, one hop whose saddle wasn't reached lies at 0.57 eV. The search broke down there, so that is no result. Its band had its highest image at 6.73 eV when given up, which is no result either. The search was then repeated with PET-OMat as the potential. As the potential relaxes them, without DFT, the hops that it followed to a saddle cross the crystal in all three directions at 1.33 eV. That figure doesn't count as a value. As the potential relaxes it, a form of the interstitial has equivalent places 0.7 Å apart, which the search counts as one. No saddle was sought for the step between them, so if the path needs that step, the barrier may be higher. Every barrier, place, length and energy here, but the perfect crystal's, comes from structures that the learned potential relaxed and DFT didn't. Fixed settings of the search for hops, unless a run says otherwise: BFGS relaxes the defect's forms to 0.015 eV/Å or for 150 steps, whichever comes first. Each hop is first relaxed halfway along, in up to 5 of the roomiest ways past the atoms in between. Only hops that may bear on a barrier, and a few more, get a band, by one of those ways. Another way gets one only if its middle lies below that band's top, so a lower way can be missed. A band starts with 5 to 9 images between its ends, and has springs of 1 eV/Å² and the improved tangent. FIRE moves it to 0.3 eV/Å or for 25 steps, and then, with its top image climbing and looser limits for the others, to 0.04 eV/Å or for 80 steps. A band that passes a resting place is split there. A top image that hasn't settled is then moved on its own, by BFGS. A hop is given up if its ends relax to other places, if over 0.12 eV/Å is left on its top image, or if an atom jumps over 2.2 Å between images. In a larger cell BFGS relaxes each form and saddle to 0.01 eV/Å or for 110 steps, with a saddle kept from moving along its unstable mode, or along its band if none is found. It counts as lost there if its fastest atom's distance to one of its 4 nearest neighbours changes by over 0.3 Å. Any band still running 120 minutes into the search is stopped, and so is any relaxation at 180 minutes. Fixed settings of the denser bands in PET-MAD: up to 12 hops that still have no saddle, and may decide the easiest path or the barrier that was asked for, get such bands from two starts, and keep the lower. Those have 7 to 35 images between their ends, whatever number the run has set, and springs of 5 eV/Å². FIRE moves them whole for up to 250 steps, and only then do their top images climb, by BFGS. They are given up 220 minutes into the search, and in this potential the search's other two limits on time are 180 minutes longer than usual. Within one search, any second potential only recalculates the energies, with no atom moved, and its figures aren't given here."]}, "run_times": {"this_calculation": ["The learned potential PET-MAD, relaxations and nudged elastic bands for an interstitial's hops, then single points of the smaller cell in PET-OMat (61 atoms, at least 21 paths, minima and saddles relaxed again with 241 atoms): 4.4 h on 16 vCPUs (AMD EPYC).", "The learned potential PET-OMat, relaxations and nudged elastic bands for an interstitial's hops, then single points of the smaller cell in PET-MAD (61 atoms, at least 16 paths, minima and saddles relaxed again with 241 atoms): 79 min on 16 vCPUs (AMD EPYC).", "Together these used 91 vCPU-hours."]}}